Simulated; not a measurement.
{"material": "Pbam PbZrO₃(001) on P4/nmm LaOF(100)", "family": "junctions of semiconductors and insulators", "design": {"substrate": "LaOF", "film": "PbZrO3", "fit": 1}, "method": "One abrupt interface between two stoichiometric slabs in vacuum, at 0 K, with the film strained to the substrate. Indices are on the axes of each space group's standard setting. Each crystal was relaxed beforehand in r²SCAN+rVV10 in VASP. The learned potential PET-MAD ranked its faces and endings, and with D3 chose the arrangement, and but for magnetic metals and some other magnets set the film's thinning and inner displacements and each slab's far face, which DFT holds as they are. r²SCAN+rVV10 in our DFT code (PAW, 480 eV, dipole correction) relaxed up to 6 Å on each side of the interface, and the same atoms of each slab alone, for up to three pairs of endings. The values are those of the pair with the highest work of separation less the cost of its two cuts, which is the potential's less what the bare slabs gain in DFT. Band edges are those of the unstrained bulk crystals in HSE06, plus any spin–orbit shift from r²SCAN in VASP, lined up by the atoms' potentials in each slab's middle, and followed to the interface along any field there.", "check_against_measurements": {"summary": "The valence offsets were compared with published measurements on 103 pairs, whatever face was measured, and the conduction offsets on 40, many of them derived from measured gaps. They were 0.91 and 0.93 eV off (root mean square). Half of the valence offsets were within 0.38 eV, but 19 missed by over 1 eV, and the worst by 3.9 eV. Sorted afterwards, those with a face that is said to be made neutral by a partly filled plane, or with a warning of a field, did no better than predicting no change, and those with a gap of over 6 eV were about 1.2 eV off. The work and the dipole are unchecked. About a fifth of the library was added after this comparison: most of its magnets, ordered alloys and semimetals, every crystal of over 24 atoms, and those with Pr, Nd or a noble gas.", "properties": {"valence offset": {"bar": "missed, with a mean error in a change of 0.92 eV, against a bar of 0.35 and 1.76 for predicting no change", "least_change_taken_as_resolved": "0.95 eV"}, "conduction offset": {"bar": "missed, with a mean error in a change of 0.70 eV, against a bar of 0.35 and 1.42 for predicting no change", "least_change_taken_as_resolved": "0.95 eV"}}}, "warnings": ["Only those faces of PbZrO₃ that have small cells were tried, so it may have one of lower energy.", "Nothing tests how far the two crystals would react in time, or whether this interface could be grown. Other faces, endings or oxygen contents can give very different values."], "caution": "Some of these results are doubtful; see the notes after them.", "substrate": {"formula": "LaOF", "space_group": "P4/nmm", "lattice_lengths_A": [4.059, 4.059, 5.797], "face": "(100)", "cells_in_the_ending": 1, "outer_planes_before_relaxing": "LaOF, LaOF at 2.0 Å", "on_the_relaxed_bare_face": "each element's outermost atom lies at a depth of 0.0 Å for O, 0.1 Å for F and 0.1 Å for La", "hse06_gap_eV": 6.39, "r2scan_rvv10_gap_without_spin_orbit_coupling_eV": 5.02, "spin_orbit_coupling_included": true, "bare_ionisation_energy_eV": 5.82, "bare_electron_affinity_eV": -0.57}, "film": {"formula": "PbZrO3", "space_group": "Pbam", "lattice_lengths_A": [5.88, 11.804, 8.193], "face": "(001)", "cells_in_the_ending": 1, "outer_planes_before_relaxing": "O₄, Zr₄O₄ at 0.5 Å, Pb₄O₄ at 2.4 Å", "on_the_relaxed_bare_face": "each element's outermost atom lies at a depth of 0.0 Å for O, 0.4 Å for Zr and 2.2 Å for Pb", "note": "The lattice lengths are the unstrained crystal's, and the bare levels the strained film's.", "hse06_gap_eV": 3.53, "r2scan_rvv10_gap_without_spin_orbit_coupling_eV": 3.12, "spin_orbit_coupling_included": true, "bare_ionisation_energy_eV": 5.79, "bare_electron_affinity_eV": 2.25}, "fit": "1 cell of PbZrO₃(001) on 3 of LaOF(100), with [100] along [001], in 70.6 Å² and 201 atoms; the film is strained by +3.1% and −1.4% in the plane and −0.6% along its normal", "values": {"valence_offset_eV": 1.2, "conduction_offset_eV": -1.66, "work_of_separation_J_per_m2": 1.31, "shortest_distance_across_A": 2.12, "interface_dipole_eV": 1.16, "alignment": "straddling (type I), with the lower conduction edge in PbZrO₃ and the higher valence edge in PbZrO₃"}, "standard_errors": {"work_of_separation_J_per_m2": 0.02, "valence_offset_eV": 0.1, "conduction_offset_eV": 0.1, "interface_dipole_eV": 0.09, "shortest_distance_across_A": 0.01}, "definitions": {"valence_offset_eV": "The film's valence edge less the substrate's.", "conduction_offset_eV": "The film's conduction edge less the substrate's.", "work_of_separation_J_per_m2": "The energy to part the interface into two relaxed slabs, with the film still strained.", "shortest_distance_across_A": "The shortest distance between an atom of the substrate and one of the film.", "interface_dipole_eV": "How far joining raises the film's levels against the substrate's, from where a common vacuum level puts them.", "standard_errors": "Rough allowances for tied endings, a field in a slab, charge in r²SCAN's bands or a semimetal's gap on the k-mesh. They aren't statistical, and leave out the method's own error."}, "search": ["the learned potential PET-MAD, with D3's dispersion, relaxed 30 placings of 3 pairs of endings, and has a work of separation of 1.36 J/m² for this one", "LaOF ends, before relaxing and in one cell of its face, in LaOF, LaOF at 2.0 Å", "PbZrO₃ ends, before relaxing and in one cell of its face, in O₄, Zr₄O₄ at 0.5 Å, Pb₄O₄ at 2.4 Å"], "other_endings": ["in the same DFT with PbZrO₃ ending in Zr₄O₄, O₄ at 0.5 Å, Pb₄O₄ at 2.3 Å, which ranks 0.03 J/m² behind: valence offset +1.40 eV, conduction offset −1.46 eV, dipole +1.33 eV and work of separation 1.27 J/m², with a bare ionisation energy of 5.75 eV for PbZrO₃ and Zr–F nearest across (its joined cell's furthest atom, of F, moved 1.99 Å; less sure, for a rearranged joined cell)", "in the same DFT with PbZrO₃ ending in Pb₄O₄, Zr₄O₄ at 1.9 Å, O₄ at 2.3 Å, which ranks 0.66 J/m² behind: valence offset +1.25 eV, conduction offset −1.61 eV, dipole +0.87 eV and work of separation 0.64 J/m², with a bare ionisation energy of 5.44 eV for PbZrO₃ and Pb–O nearest across (its joined cell's furthest atom, of Pb, moved 1.21 Å; less sure, for a rearranged joined cell)", "another pair of endings ties with the first, in this ranking or in the potential's alone, so its values could have come first"], "bonding": "shortest distance across 2.12 Å (Zr–O, the film's atom first); contacts within 1.17 times their covalent radii and 0.7 Å of both atoms' shortest: Zr–O 2.8 per nm² at 2.12 Å, Zr–F 2.8 per nm² at 2.21–2.25 Å, O–La 7.1 per nm² at 2.37–2.97 Å", "structure": {"cell_A": [[0.0, 5.797, 0.0], [-12.176, 0.0, 0.0], [0.0, 0.0, 56.0]], "symbols": "La O F La O F La O F La O F La O F La O F La O F La O F La O F La O F La O F La O F La O F La O F La O F La O F La O F La O F La O F La O F La O F La O F La O F La O F La O F La O F La O F Pb Pb Pb Pb O O O O O O O O Zr Zr Zr Zr O O O O Pb Pb Pb Pb O O O O O O O O Zr Zr Zr Zr O O O O Pb Pb Pb Pb O O O O O O O O Zr Zr Zr Zr O O O O Pb Pb Pb Pb O O O O O O O O Zr Zr Zr Zr O O O O Pb Pb Pb Pb O O O O O O O O Zr Zr Zr Zr O O O O Pb Pb Pb Pb O O O O O O O O Zr Zr Zr Zr O O O O", "substrate_atoms": 81, "positions_from_the_learned_potential_A": [[-6.09, 1.3, 7.53], [-8.11, 0.12, 7.44], [-8.11, 2.89, 7.52], [-8.12, 4.57, 9.37], [-6.09, 0.05, 9.44], [-6.09, 2.91, 9.46], [-6.09, 1.25, 11.53], [-8.12, 5.79, 11.49], [-8.12, 2.9, 11.5], [-8.12, 4.54, 13.53], [-6.09, 0.0, 13.53], [-6.09, 2.9, 13.53], [-6.09, 1.25, 15.56], [-8.12, 0.0, 15.56], [-8.12, 2.9, 15.56], [-8.12, 4.54, 17.59], [-6.09, 0.0, 17.59], [-6.09, 2.9, 17.59], [-6.11, 1.26, 19.68], [-8.05, 5.76, 19.65], [-8.18, 2.89, 19.61], [-8.11, 4.47, 21.7], [-6.08, 5.79, 21.95], [-5.99, 3.14, 21.23], [-6.2, 0.5, 24.25], [-8.58, 5.57, 24.06], [-7.92, 2.38, 22.99], [-2.03, 1.3, 7.53], [-4.05, 0.12, 7.44], [-4.05, 2.89, 7.52], [-4.06, 4.57, 9.37], [-2.03, 0.05, 9.44], [-2.03, 2.91, 9.46], [-2.03, 1.25, 11.53], [-4.06, 5.79, 11.49], [-4.06, 2.9, 11.5], [-4.06, 4.54, 13.53], [-2.03, 0.0, 13.53], [-2.03, 2.9, 13.53], [-2.03, 1.25, 15.56], [-4.06, 0.0, 15.56], [-4.06, 2.9, 15.56], [-4.06, 4.54, 17.59], [-2.03, 0.0, 17.59], [-2.03, 2.9, 17.59], [-2.04, 1.28, 19.58], [-4.12, 5.78, 19.68], [-3.94, 2.92, 19.6], [-4.08, 4.59, 21.67], [-2.13, 0.08, 21.61], [-2.03, 3.03, 21.67], [-1.88, 1.44, 23.54], [-3.61, 5.73, 24.22], [-5.31, 2.84, 24.27], [-10.15, 1.3, 7.53], [-12.17, 0.12, 7.44], [-12.17, 2.89, 7.52], [-0.0, 4.57, 9.37], [-10.15, 0.05, 9.44], [-10.15, 2.91, 9.46], [-10.15, 1.25, 11.53], [-0.0, 5.79, 11.49], [-12.18, 2.9, 11.5], [0.0, 4.54, 13.53], [-10.15, 0.0, 13.53], [-10.15, 2.9, 13.53], [-10.15, 1.25, 15.56], [0.0, 0.0, 15.56], [0.0, 2.9, 15.56], [0.0, 4.54, 17.59], [-10.15, 0.0, 17.59], [-10.15, 2.9, 17.59], [-10.12, 1.26, 19.59], [-0.01, 0.03, 19.61], [-0.04, 2.91, 19.6], [-12.16, 4.68, 21.65], [-10.06, 0.03, 21.57], [-10.25, 2.99, 21.55], [-10.12, 1.45, 23.49], [-12.16, 0.39, 23.32], [-12.07, 3.11, 23.94], [-5.64, 5.36, 48.55], [-9.25, 3.25, 48.54], [-3.15, 2.46, 48.54], [-11.72, 0.35, 48.55], [-9.49, 5.51, 48.56], [-5.38, 3.1, 48.55], [-11.47, 2.61, 48.56], [-3.41, 0.19, 48.56], [-7.43, 4.31, 46.92], [-1.35, 1.41, 46.93], [-1.35, 4.3, 46.74], [-7.45, 1.41, 46.75], [-12.08, 2.88, 46.6], [-2.8, 5.72, 46.6], [-5.99, 2.82, 46.6], [-8.89, 5.79, 46.6], [-10.23, 3.92, 46.38], [-4.63, 4.68, 46.37], [-4.15, 1.78, 46.38], [-10.73, 1.03, 46.38], [-5.83, 5.51, 44.51], [-9.05, 3.11, 44.51], [-2.96, 2.61, 44.51], [-11.92, 0.2, 44.51], [-8.67, 5.45, 44.53], [-6.22, 3.16, 44.53], [-0.12, 2.54, 44.53], [-2.57, 0.27, 44.53], [-4.52, 4.48, 42.76], [-10.35, 4.13, 42.76], [-10.62, 1.22, 42.75], [-4.27, 1.58, 42.76], [-2.87, 5.69, 42.48], [-12.0, 2.92, 42.49], [-8.95, 0.03, 42.48], [-5.93, 2.78, 42.48], [-1.35, 4.31, 42.31], [-7.44, 1.41, 42.29], [-7.44, 4.31, 42.09], [-1.36, 1.41, 42.09], [-5.96, 5.46, 40.45], [-8.91, 3.15, 40.45], [-2.79, 2.57, 40.45], [-12.07, 0.24, 40.45], [-9.35, 5.59, 40.45], [-5.53, 3.02, 40.45], [-11.64, 2.72, 40.45], [-3.25, 0.09, 40.45], [-7.44, 4.3, 38.81], [-1.35, 1.41, 38.81], [-1.35, 4.3, 38.6], [-7.44, 1.4, 38.61], [-12.01, 2.92, 38.42], [-2.87, 5.69, 38.42], [-5.93, 2.78, 38.42], [-8.95, 0.03, 38.42], [-10.35, 4.13, 38.14], [-4.53, 4.48, 38.14], [-4.26, 1.58, 38.15], [-10.62, 1.23, 38.15], [-5.82, 5.5, 36.38], [-9.05, 3.12, 36.38], [-2.92, 2.61, 36.38], [-11.94, 0.2, 36.38], [-8.6, 5.48, 36.38], [-6.29, 3.14, 36.38], [-0.19, 2.56, 36.38], [-2.51, 0.25, 36.38], [-4.52, 4.48, 34.62], [-10.35, 4.13, 34.62], [-10.62, 1.22, 34.61], [-4.27, 1.58, 34.61], [-2.87, 5.69, 34.34], [-12.0, 2.92, 34.34], [-8.95, 0.03, 34.34], [-5.93, 2.78, 34.34], [-1.35, 4.31, 34.16], [-7.44, 1.41, 34.14], [-7.44, 4.31, 33.94], [-1.36, 1.41, 33.94], [-5.96, 5.46, 32.3], [-8.91, 3.15, 32.31], [-2.79, 2.57, 32.31], [-12.07, 0.24, 32.31], [-9.35, 5.59, 32.31], [-5.53, 3.02, 32.31], [-11.64, 2.72, 32.31], [-3.25, 0.09, 32.31], [-7.44, 4.3, 30.67], [-1.35, 1.41, 30.67], [-1.32, 4.31, 30.38], [-7.46, 1.38, 30.46], [-11.99, 2.88, 30.28], [-2.89, 5.66, 30.26], [-5.96, 2.78, 30.3], [-9.01, 0.01, 30.26], [-10.34, 4.09, 30.0], [-4.47, 4.4, 29.98], [-4.33, 1.51, 29.95], [-10.62, 1.23, 30.06], [-5.95, 5.66, 28.27], [-9.16, 3.02, 28.21], [-3.02, 2.65, 28.22], [-0.04, 0.12, 28.01], [-8.64, 5.49, 28.19], [-6.41, 3.09, 28.31], [-12.15, 2.57, 28.16], [-2.42, 0.22, 28.25], [-4.32, 4.26, 26.8], [-10.34, 4.12, 26.34], [-10.47, 1.27, 25.94], [-4.5, 1.38, 26.62], [-3.0, 5.66, 26.23], [-12.1, 2.96, 26.19], [-8.94, 5.68, 26.15], [-5.97, 2.98, 26.36], [-1.3, 4.4, 26.2], [-7.43, 1.59, 25.99], [-6.99, 4.69, 26.0], [-1.43, 1.47, 25.89]], "relaxed_positions_A": [[-6.09, 1.3, 7.53], [-8.11, 0.12, 7.44], [-8.11, 2.89, 7.52], [-8.12, 4.57, 9.37], [-6.09, 0.05, 9.44], [-6.09, 2.91, 9.46], [-6.09, 1.25, 11.53], [-8.12, 5.79, 11.49], [-8.12, 2.9, 11.5], [-8.12, 4.54, 13.53], [-6.09, 0.0, 13.53], [-6.09, 2.9, 13.53], [-6.09, 1.25, 15.56], [-8.12, 0.0, 15.56], [-8.12, 2.9, 15.56], [-8.12, 4.54, 17.59], [-6.09, 0.0, 17.59], [-6.09, 2.9, 17.59], [-6.12, 1.26, 19.68], [-8.06, 5.77, 19.65], [-8.18, 2.89, 19.61], [-8.11, 4.48, 21.7], [-6.07, 5.79, 21.95], [-5.99, 3.15, 21.22], [-6.16, 0.49, 24.27], [-8.56, 5.55, 24.05], [-7.95, 2.39, 22.95], [-2.03, 1.3, 7.53], [-4.05, 0.12, 7.44], [-4.05, 2.89, 7.52], [-4.06, 4.57, 9.37], [-2.03, 0.05, 9.44], [-2.03, 2.91, 9.46], [-2.03, 1.25, 11.53], [-4.06, 5.79, 11.49], [-4.06, 2.9, 11.5], [-4.06, 4.54, 13.53], [-2.03, 0.0, 13.53], [-2.03, 2.9, 13.53], [-2.03, 1.25, 15.56], [-4.06, 0.0, 15.56], [-4.06, 2.9, 15.56], [-4.06, 4.54, 17.59], [-2.03, 0.0, 17.59], [-2.03, 2.9, 17.59], [-2.04, 1.29, 19.58], [-4.12, 5.79, 19.67], [-3.94, 2.93, 19.6], [-4.07, 4.59, 21.65], [-2.12, 0.08, 21.6], [-2.04, 3.03, 21.68], [-1.88, 1.43, 23.53], [-3.62, 5.73, 24.2], [-5.32, 2.83, 24.25], [-10.15, 1.3, 7.53], [-12.17, 0.12, 7.44], [-12.17, 2.89, 7.52], [-0.0, 4.57, 9.37], [-10.15, 0.05, 9.44], [-10.15, 2.91, 9.46], [-10.15, 1.25, 11.53], [-0.0, 5.79, 11.49], [-12.18, 2.9, 11.5], [0.0, 4.54, 13.53], [-10.15, 0.0, 13.53], [-10.15, 2.9, 13.53], [-10.15, 1.25, 15.56], [0.0, 0.0, 15.56], [0.0, 2.9, 15.56], [0.0, 4.54, 17.59], [-10.15, 0.0, 17.59], [-10.15, 2.9, 17.59], [-10.12, 1.26, 19.59], [-0.01, 0.03, 19.61], [-0.04, 2.91, 19.59], [-12.16, 4.66, 21.65], [-10.06, 0.02, 21.57], [-10.27, 2.99, 21.54], [-10.11, 1.44, 23.48], [-12.16, 0.37, 23.32], [-12.06, 3.09, 23.94], [-5.64, 5.35, 48.54], [-9.25, 3.23, 48.53], [-3.16, 2.45, 48.53], [-11.72, 0.34, 48.54], [-9.5, 5.5, 48.54], [-5.39, 3.09, 48.54], [-11.48, 2.6, 48.54], [-3.41, 0.18, 48.54], [-7.44, 4.3, 46.91], [-1.36, 1.39, 46.91], [-1.36, 4.29, 46.73], [-7.45, 1.4, 46.74], [-12.09, 2.87, 46.59], [-2.8, 5.71, 46.59], [-6.0, 2.81, 46.59], [-8.89, 5.78, 46.59], [-10.24, 3.91, 46.37], [-4.64, 4.66, 46.36], [-4.16, 1.77, 46.37], [-10.74, 1.01, 46.37], [-5.83, 5.49, 44.5], [-9.05, 3.09, 44.5], [-2.97, 2.6, 44.5], [-11.92, 0.18, 44.5], [-8.67, 5.44, 44.52], [-6.23, 3.15, 44.51], [-0.13, 2.53, 44.52], [-2.58, 0.25, 44.52], [-4.53, 4.47, 42.75], [-10.36, 4.12, 42.75], [-10.63, 1.21, 42.74], [-4.27, 1.57, 42.74], [-2.88, 5.68, 42.47], [-12.01, 2.91, 42.47], [-8.96, 0.02, 42.47], [-5.93, 2.77, 42.47], [-1.36, 4.29, 42.29], [-7.45, 1.4, 42.28], [-7.45, 4.29, 42.08], [-1.36, 1.4, 42.08], [-5.96, 5.45, 40.44], [-8.92, 3.14, 40.44], [-2.8, 2.56, 40.44], [-12.07, 0.23, 40.44], [-9.36, 5.58, 40.44], [-5.54, 3.01, 40.44], [-11.64, 2.71, 40.44], [-3.25, 0.08, 40.44], [-7.45, 4.29, 38.8], [-1.36, 1.39, 38.8], [-1.36, 4.29, 38.58], [-7.45, 1.39, 38.6], [-12.01, 2.91, 38.4], [-2.88, 5.68, 38.41], [-5.93, 2.77, 38.41], [-8.96, 0.02, 38.41], [-10.36, 4.12, 38.13], [-4.54, 4.47, 38.13], [-4.27, 1.57, 38.13], [-10.62, 1.22, 38.14], [-5.83, 5.49, 36.36], [-9.05, 3.1, 36.37], [-2.93, 2.59, 36.36], [-11.95, 0.19, 36.37], [-8.61, 5.46, 36.37], [-6.29, 3.13, 36.37], [-0.2, 2.54, 36.37], [-2.52, 0.24, 36.37], [-4.53, 4.47, 34.6], [-10.36, 4.12, 34.6], [-10.63, 1.21, 34.59], [-4.27, 1.57, 34.6], [-2.88, 5.68, 34.33], [-12.01, 2.91, 34.33], [-8.96, 0.02, 34.33], [-5.93, 2.77, 34.33], [-1.36, 4.29, 34.15], [-7.45, 1.4, 34.13], [-7.45, 4.29, 33.93], [-1.36, 1.4, 33.93], [-5.96, 5.45, 32.29], [-8.92, 3.14, 32.3], [-2.8, 2.56, 32.29], [-12.07, 0.23, 32.3], [-9.36, 5.58, 32.29], [-5.54, 3.01, 32.29], [-11.64, 2.71, 32.29], [-3.25, 0.08, 32.29], [-7.45, 4.29, 30.66], [-1.36, 1.39, 30.66], [-1.3, 4.31, 30.34], [-7.47, 1.37, 30.45], [-11.99, 2.86, 30.27], [-2.91, 5.66, 30.25], [-5.95, 2.77, 30.29], [-9.01, -0.0, 30.25], [-10.33, 4.07, 29.98], [-4.48, 4.38, 29.98], [-4.32, 1.5, 29.96], [-10.65, 1.19, 30.05], [-5.96, 5.64, 28.24], [-9.13, 3.01, 28.2], [-3.0, 2.64, 28.21], [-0.03, 0.08, 28.11], [-8.63, 5.47, 28.18], [-6.42, 3.09, 28.29], [-12.17, 2.53, 28.15], [-2.43, 0.22, 28.24], [-4.31, 4.24, 26.79], [-10.34, 4.12, 26.36], [-10.45, 1.27, 25.92], [-4.52, 1.35, 26.59], [-2.98, 5.64, 26.22], [-12.09, 2.93, 26.19], [-8.94, 5.67, 26.13], [-5.96, 2.96, 26.36], [-1.3, 4.37, 26.21], [-7.44, 1.59, 25.98], [-6.96, 4.7, 26.0], [-1.46, 1.47, 25.86]], "largest_force_eV_per_A": 0.022}, "notes_on_the_results": {"warnings": ["The joined cell has rearranged, moving an atom of F in LaOF by 1.4 Å, and another search could end elsewhere."]}, "run_times": ["structure search with the learned potential PET-MAD and D3 (201 atoms): 543 s on 16 vCPUs (Intel Xeon).", "r²SCAN+rVV10 potentials and edges of a bulk crystal in our DFT code, 2 runs (6 to 40 atoms): 4 to 16 s each on 16 vCPUs (AMD EPYC, Intel Xeon).", "HSE06 band edges of a bulk crystal in our DFT code (6 atoms): 8 s on 16 vCPUs (AMD EPYC).", "HSE06 band edges of a bulk crystal in our DFT code (40 atoms): 50 s on 60 vCPUs (AMD EPYC).", "r²SCAN+rVV10 relaxation of a slab in our DFT code, 7 runs (81 to 201 atoms): 111 to 1,214 s each on 16 vCPUs (AMD EPYC, Intel Xeon).", "r²SCAN+rVV10 single point of a slab in our DFT code, 7 runs (81 to 201 atoms): 67 to 835 s each on 16 vCPUs (Intel Xeon)."]}